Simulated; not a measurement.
{"series": "Adsorption of CH4 on β-Ga₂O₃(010)", "what_changes": "how the surface is ended", "about": "These values are gathered from the members' own records, and the series may have further members that aren't given here. A pair of members is compared in the methods that have both. The methods disagree on it if two put it in opposite orders, each by more than any stated margin, and it's otherwise too close to tell if one is within that margin. Signs are counted likewise. A percentage is null where the mean size is within the margin. Agreement between methods doesn't show that they're right.", "quantities": [{"quantity": "adsorption energy, in eV", "methods_and_checks": ["Plane-wave PAW DFT, with one adsorbate in a periodic slab's cell. A learned potential proposed the poses, r²SCAN+rVV10 relaxed the best, and the other functionals took its lowest structure, which they relaxed again on metals and left as it was elsewhere, so another form may be lower in them. Each value is for the lowest structure found in which the adsorbate stays whole, counted from the clean slab and the free adsorbate, and is negative for binding. A member that reacted in every start, or in effect in its lowest structure, is missing. Reactions weren't searched for and no barrier was calculated, so a member with no remark on a lower product may be only metastable too. Members can also differ in their cell, as each one's coverage shows, and unlike surfaces in their slab's thickness and in how fully they're ended."], "members": [{"member": "bare β-Ga₂O₃(010)", "note": "0.7 per nm²; C partly bonded to the surface's Ga at 2.59 Å; counted from a metastable form of the clean slab", "r²SCAN+rVV10": -0.38, "rev-vdW-DF2": -0.25, "RPBE-D3": -0.21, "HSE06-D3": -0.34, "ωB97M-V": -0.36}, {"member": "fluorinated β-Ga₂O₃(010), with 2.9 terminal F and 8.7 bridging F per nm²", "note": "0.7 per nm²; no bond to the surface; counted from a metastable form of the clean slab; its class is unchecked against measurements", "r²SCAN+rVV10": -0.28, "rev-vdW-DF2": -0.19, "RPBE-D3": -0.17, "HSE06-D3": -0.22, "ωB97M-V": -0.27}, {"member": "hydroxylated β-Ga₂O₃(010), with 5.8 terminal OH and 5.8 bridging OH per nm²", "note": "0.7 per nm²; no bond to the surface; counted from a metastable form of the clean slab; its class is unchecked against measurements", "r²SCAN+rVV10": -0.25, "rev-vdW-DF2": -0.19, "RPBE-D3": -0.24, "HSE06-D3": -0.24, "ωB97M-V": -0.26}], "agreement": {"margin": 0.05, "all methods": {"on_each_member's_sign": {"agree": 3, "disagree": 0}, "on_each_pair's_order": {"agree": 0, "disagree": 0, "too_close_to_tell": 3}}, "rev-vdW-DF2 against r²SCAN+rVV10": {"on_each_member's_sign": {"agree": 3, "disagree": 0}, "on_each_pair's_order": {"agree": 2, "disagree": 0, "too_close_to_tell": 1}, "mean_difference": 0.0933, "mean_absolute_difference_as_percent_of_the_mean_size": 30.8, "mean_absolute_difference_in_changes_between_members_as_percent_of_their_mean_size": 53.8}, "RPBE-D3 against r²SCAN+rVV10": {"on_each_member's_sign": {"agree": 3, "disagree": 0}, "on_each_pair's_order": {"agree": 0, "disagree": 0, "too_close_to_tell": 3}, "mean_difference": 0.0967, "mean_absolute_difference_as_percent_of_the_mean_size": 31.9, "mean_absolute_difference_in_changes_between_members_as_percent_of_their_mean_size": 123.1}, "HSE06-D3 against r²SCAN+rVV10": {"on_each_member's_sign": {"agree": 3, "disagree": 0}, "on_each_pair's_order": {"agree": 2, "disagree": 0, "too_close_to_tell": 1}, "mean_difference": 0.0367, "mean_absolute_difference_as_percent_of_the_mean_size": 12.1, "mean_absolute_difference_in_changes_between_members_as_percent_of_their_mean_size": 38.5}, "ωB97M-V against r²SCAN+rVV10": {"on_each_member's_sign": {"agree": 3, "disagree": 0}, "on_each_pair's_order": {"agree": 2, "disagree": 0, "too_close_to_tell": 1}, "mean_difference": 0.00667, "mean_absolute_difference_as_percent_of_the_mean_size": 4.4, "mean_absolute_difference_in_changes_between_members_as_percent_of_their_mean_size": 23.1}}}]}